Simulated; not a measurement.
{"material": "P-3m1 Bi₄GeTe₇(0001) on P6/mmm Li₃N(10-10)", "family": "junctions of semiconductors and insulators", "design": {"substrate": "Li3N", "film": "Bi4GeTe7", "fit": 1}, "method": "Our DFT code. r²SCAN+rVV10 with PAW at 480 eV and a dipole correction, on two stoichiometric slabs that meet at one interface, in vacuum. A metal's slab is about 12 Å thick, and another's about 18 to 22 Å, or less in the densest crystals. The learned potential PET-MAD, with D3, thins the strained film, relaxes each slab's far face, and searches the placings of a few stored endings. It moves a magnetic metal, and some other magnets, only as a whole, and those thin as a usual metal does. For up to three pairs of endings, DFT then relaxes up to 6 Å on each side of the interface, with the rest of the film rigid, and the same atoms of each slab alone. The values are those of the pair with the highest work of separation less the cost of its two cuts, which is the potential's less what the bare slabs gain in DFT. Band edges are the unstrained bulk crystals' in HSE06, plus spin–orbit shifts from r²SCAN in VASP where an element is as heavy as Cu (in a magnet, only with Se, Br, Te or I). They are lined up by the atoms' potentials in each slab's middle, and followed to the interface along any field there. Where a metal's carriers enter r²SCAN's own bands, they are read just behind the relaxed atoms. The crystals were relaxed once beforehand in VASP's r²SCAN+rVV10, and PET-MAD ranked their faces.", "check_against_measurements": {"summary": "The valence offsets were compared with published measurements on 103 pairs, whatever face was measured, and the conduction offsets on 40, many of them derived from measured gaps. They were 0.91 and 0.93 eV off (root mean square). Half of the valence offsets were within 0.38 eV, but 19 missed by over 1 eV, and the worst by 3.9 eV. Sorted afterwards, those with a face that is said to be made neutral by a partly filled plane, or with a warning of a field, did no better than predicting no change, and those with a gap of over 6 eV were about 1.2 eV off. The work and the dipole are unchecked. About a fifth of the library was added after this comparison: most of its magnets, ordered alloys and semimetals, every crystal of over 24 atoms, and those with Pr, Nd or a noble gas.", "properties": {"valence offset": {"bar": "missed, with a mean error in a change of 0.92 eV, against a bar of 0.35 and 1.76 for predicting no change", "least_change_taken_as_resolved": "0.95 eV"}, "conduction offset": {"bar": "missed, with a mean error in a change of 0.70 eV, against a bar of 0.35 and 1.42 for predicting no change", "least_change_taken_as_resolved": "0.95 eV"}}}, "no_result": "The band edges of bulk Bi₄GeTe₇ couldn't be calculated, so no DFT was run on the interface. The electrons did not reach self-consistency.", "run_times": ["r²SCAN+rVV10 potentials and edges of a bulk crystal in our DFT code, 2 runs (4 to 12 atoms): 4 to 7 s each on 16 vCPUs (AMD EPYC).", "HSE06 band edges of a bulk crystal in our DFT code, 2 runs (4 to 12 atoms): 6 to 29 s each on 16 vCPUs (AMD EPYC).", "a step, with no result: 416 s on 16 vCPUs (AMD EPYC).", "structure search with the learned potential PET-MAD and D3 (252 atoms): 409 s on 16 vCPUs (AMD EPYC)."]}